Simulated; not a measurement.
{"material": "P4₃2₁2 ZnP₂(001) on R-3m RbHoO₂(0001)", "family": "junctions of semiconductors and insulators", "design": {"substrate": "RbHoO2", "film": "ZnP2", "fit": 1}, "method": "One abrupt interface between two stoichiometric slabs in vacuum, at 0 K, with the film strained to the substrate. Indices are on the axes of each space group's standard setting. Each crystal was relaxed beforehand in r²SCAN+rVV10 in VASP. The learned potential PET-MAD ranked its faces and endings, and with D3 chose the arrangement, and but for magnetic metals and some other magnets set the film's thinning and inner displacements and each slab's far face, which DFT holds as they are. r²SCAN+rVV10 in our DFT code (PAW, 480 eV, dipole correction) relaxed up to 6 Å on each side of the interface, and the same atoms of each slab alone, for up to three pairs of endings. The values are those of the pair with the highest work of separation less the cost of its two cuts, which is the potential's less what the bare slabs gain in DFT. Band edges are those of the unstrained bulk crystals in HSE06, plus any spin–orbit shift from r²SCAN in VASP, lined up by the atoms' potentials in each slab's middle, and followed to the interface along any field there.", "check_against_measurements": {"summary": "The valence offsets were compared with published measurements on 103 pairs, whatever face was measured, and the conduction offsets on 40, many of them derived from measured gaps. They were 0.91 and 0.93 eV off (root mean square). Half of the valence offsets were within 0.38 eV, but 19 missed by over 1 eV, and the worst by 3.9 eV. Sorted afterwards, those with a face that is said to be made neutral by a partly filled plane, or with a warning of a field, did no better than predicting no change, and those with a gap of over 6 eV were about 1.2 eV off. The work and the dipole are unchecked. About a fifth of the library was added after this comparison: most of its magnets, ordered alloys and semimetals, every crystal of over 24 atoms, and those with Pr, Nd or a noble gas.", "properties": {"valence offset": {"bar": "missed, with a mean error in a change of 0.92 eV, against a bar of 0.35 and 1.76 for predicting no change", "least_change_taken_as_resolved": "0.95 eV"}, "conduction offset": {"bar": "missed, with a mean error in a change of 0.70 eV, against a bar of 0.35 and 1.42 for predicting no change", "least_change_taken_as_resolved": "0.95 eV"}}}, "known_limit": "Where our DFT code holds a lanthanide's 4f shell in the core, it uses pslibrary's PAW files with an added f projector. That projector was set by agreement with VASP, so a repeat in VASP isn't wholly independent.", "warnings": ["The 4f electrons of Ho are held in the core, as for a trivalent atom, by pslibrary's PAW files with an added f projector that was set by agreement with VASP.", "Nothing tests how far the two crystals would react in time, or whether this interface could be grown. Other faces, endings or oxygen contents can give very different values."], "caution": "Some of these results are doubtful; see the notes after them.", "substrate": {"formula": "RbHoO2", "space_group": "R-3m", "lattice_lengths_A": [3.446, 3.446, 19.424], "face": "(0001)", "cells_in_the_ending": 2, "outer_planes_before_relaxing": "Rb, O₂ at 2.1 Å", "on_the_relaxed_bare_face": "each element's outermost atom lies at a depth of 0.0 Å for Rb, 1.8 Å for O and 2.9 Å for Ho", "hse06_gap_eV": 5.06, "r2scan_rvv10_gap_without_spin_orbit_coupling_eV": 4.07, "spin_orbit_coupling_included": true, "bare_ionisation_energy_eV": 2.22, "bare_electron_affinity_eV": -2.85}, "film": {"formula": "ZnP2", "space_group": "P4_32_12", "lattice_lengths_A": [5.037, 5.037, 18.366], "face": "(001)", "cells_in_the_ending": 1, "outer_planes_before_relaxing": "ZnP, P₂ at 1.4 Å, ZnP at 2.7 Å", "on_the_relaxed_bare_face": "each element's outermost atom lies at a depth of 0.0 Å for P and 0.4 Å for Zn", "note": "The lattice lengths are the unstrained crystal's, and the bare levels the strained film's.", "hse06_gap_eV": 2.12, "r2scan_rvv10_gap_without_spin_orbit_coupling_eV": 1.59, "spin_orbit_coupling_included": true, "bare_ionisation_energy_eV": 5.37, "bare_electron_affinity_eV": 3.24}, "fit": "5 cells of ZnP₂(001) on 12 of RbHoO₂(0001), with [110] along [1-210], in 123.4 Å² and 264 atoms; the film is strained by +0.5% and −3.2% in the plane and +1.0% along its normal", "values": {"valence_offset_eV": -1.09, "conduction_offset_eV": -4.02, "work_of_separation_J_per_m2": 0.23, "shortest_distance_across_A": 3.4, "interface_dipole_eV": 2.06, "alignment": "staggered (type II), with the lower conduction edge in ZnP₂ and the higher valence edge in RbHoO₂"}, "standard_errors": {}, "definitions": {"valence_offset_eV": "The film's valence edge less the substrate's.", "conduction_offset_eV": "The film's conduction edge less the substrate's.", "work_of_separation_J_per_m2": "The energy to part the interface into two relaxed slabs, with the film still strained.", "shortest_distance_across_A": "The shortest distance between an atom of the substrate and one of the film.", "interface_dipole_eV": "How far joining raises the film's levels against the substrate's, from where a common vacuum level puts them."}, "search": ["the learned potential PET-MAD, with D3's dispersion, relaxed 32 placings, and has a work of separation of 0.41 J/m² for this one", "RbHoO₂(0001) is made neutral by a partly filled outer plane, and ends, before relaxing and in 2 cells of its face, in Rb, O₂ at 2.1 Å", "ZnP₂ ends, before relaxing and in one cell of its face, in ZnP, P₂ at 1.4 Å, ZnP at 2.7 Å", "ZnP₂ is chiral, and the search may have laid it in either hand", "the potential has no spin, and was given Y in place of Ho"], "other_endings": [], "bonding": "shortest distance across 3.40 Å (P–Rb, the film's atom first); contacts within 1.17 times their covalent radii and 0.7 Å of both atoms' shortest: P–Rb 1.6 per nm² at 3.40–3.41 Å, Zn–Rb 2.4 per nm² at 3.71–3.91 Å", "structure": {"cell_A": [[-6.891, 0.0, 0.0], [3.446, -17.903, 0.0], [0.0, 0.0, 51.84]], "symbols": "Rb O O Ho Ho O O Rb Rb O O Ho Ho O O Rb Rb O O Ho Ho O O Rb Rb O O Ho Ho O O Rb Rb O O Ho Ho O O Rb Rb O O Ho Ho O O Rb Rb O O Ho Ho O O Rb Rb O O Ho Ho O O Rb Rb O O Ho Ho O O Rb Rb O O Ho Ho O O Rb Rb O O Ho Ho O O Rb Rb O O Ho Ho O O Rb Rb O O Ho Ho O O Rb Rb O O Ho Ho O O Rb Rb O O Ho Ho O O Rb Rb O O Ho Ho O O Rb Rb O O Ho Ho O O Rb Rb O O Ho Ho O O Rb Zn P P P P Zn Zn P P P P Zn Zn P P P P Zn Zn P P P P Zn Zn P P P P Zn Zn P P P P Zn Zn P P P P Zn Zn P P P P Zn Zn P P P P Zn Zn P P P P Zn Zn P P P P Zn Zn P P P P Zn Zn P P P P Zn Zn P P P P Zn Zn P P P P Zn Zn P P P P Zn Zn P P P P Zn Zn P P P P Zn Zn P P P P Zn Zn P P P P Zn", "substrate_atoms": 144, "positions_from_the_learned_potential_A": [[-1.85, -15.0, 6.52], [-3.41, -15.89, 8.47], [-0.07, -15.95, 8.36], [0.0, -13.92, 9.46], [-1.74, -16.92, 9.61], [-1.7, -14.9, 10.73], [-0.04, -0.02, 10.68], [-0.0, -15.91, 12.78], [-3.45, -15.91, 12.78], [-1.72, -16.91, 14.88], [-0.0, -13.92, 14.88], [-3.45, -17.9, 16.02], [-1.72, -14.92, 16.02], [-0.0, -15.91, 17.16], [-3.45, -15.91, 17.16], [-0.0, -13.92, 19.26], [-1.72, -16.91, 19.26], [-1.75, -14.93, 21.23], [-3.41, -17.89, 21.28], [-3.46, -15.92, 22.54], [0.01, -15.91, 22.38], [-0.03, -13.96, 23.5], [-1.66, -16.87, 23.58], [-1.55, -14.86, 25.47], [-3.57, -12.01, 6.52], [1.76, -12.9, 8.47], [-1.79, -12.97, 8.36], [-1.72, -10.94, 9.46], [-3.46, -13.93, 9.61], [-3.43, -11.92, 10.73], [1.68, -14.94, 10.68], [-1.72, -12.93, 12.78], [1.72, -12.93, 12.78], [-3.45, -13.92, 14.88], [-1.72, -10.94, 14.88], [1.72, -14.92, 16.02], [-3.45, -11.94, 16.02], [-1.72, -12.93, 17.16], [1.72, -12.93, 17.16], [-1.72, -10.94, 19.26], [-3.45, -13.92, 19.26], [-3.47, -11.94, 21.25], [1.76, -14.9, 21.28], [1.71, -12.94, 22.55], [-1.71, -12.92, 22.41], [-1.78, -10.98, 23.56], [-3.39, -13.9, 23.61], [-3.43, -11.96, 25.58], [1.59, -9.03, 6.52], [0.04, -9.92, 8.47], [-3.51, -9.98, 8.36], [-3.44, -7.95, 9.46], [1.71, -10.95, 9.61], [-5.15, -8.94, 10.73], [-0.04, -11.96, 10.68], [-3.45, -9.95, 12.78], [-0.0, -9.95, 12.78], [1.72, -10.94, 14.88], [-3.45, -7.96, 14.88], [-0.0, -11.94, 16.02], [-5.17, -8.95, 16.02], [-3.45, -9.95, 17.16], [-0.0, -9.95, 17.16], [-3.45, -7.96, 19.26], [1.72, -10.94, 19.26], [1.7, -8.97, 21.27], [0.03, -11.91, 21.31], [-0.01, -9.95, 22.59], [-3.43, -9.95, 22.44], [-3.49, -7.98, 23.54], [1.78, -10.92, 23.66], [-4.99, -8.88, 25.58], [-0.13, -6.04, 6.52], [-1.68, -6.94, 8.47], [-5.24, -7.0, 8.36], [-5.16, -4.97, 9.46], [-0.02, -7.96, 9.61], [0.02, -5.95, 10.73], [-1.76, -8.97, 10.68], [-5.17, -6.96, 12.78], [-1.72, -6.96, 12.78], [-0.0, -7.96, 14.88], [-5.17, -4.97, 14.88], [-1.72, -8.95, 16.02], [-0.0, -5.97, 16.02], [-5.17, -6.96, 17.16], [-1.72, -6.96, 17.16], [-5.17, -4.97, 19.26], [-0.0, -7.96, 19.26], [-0.02, -5.98, 21.26], [-1.69, -8.94, 21.32], [-1.73, -6.97, 22.57], [-5.16, -6.96, 22.44], [-5.22, -5.0, 23.55], [0.06, -7.92, 23.65], [0.06, -5.93, 25.59], [-3.57, -0.08, 6.52], [-5.13, -0.97, 8.47], [-1.79, -1.03, 8.36], [1.73, -16.9, 9.46], [-3.46, -2.0, 9.61], [0.02, -17.89, 10.73], [-5.21, -3.0, 10.68], [-1.72, -0.99, 12.78], [-5.17, -0.99, 12.78], [-3.45, -1.99, 14.88], [1.72, -16.91, 14.88], [-5.17, -2.98, 16.02], [-0.0, -17.9, 16.02], [-1.72, -0.99, 17.16], [-5.17, -0.99, 17.16], [1.72, -16.91, 19.26], [-3.45, -1.99, 19.26], [-3.46, -0.02, 21.23], [-5.13, -2.97, 21.3], [-5.18, -1.01, 22.53], [-1.71, -1.0, 22.39], [1.68, -16.93, 23.5], [-3.38, -1.95, 23.61], [0.11, -17.84, 25.45], [-1.85, -3.06, 6.52], [-3.41, -3.95, 8.47], [-0.07, -4.01, 8.36], [0.0, -1.98, 9.46], [-1.74, -4.98, 9.61], [-1.7, -2.97, 10.73], [-3.48, -5.99, 10.68], [-0.0, -3.98, 12.78], [-3.45, -3.98, 12.78], [-1.72, -4.97, 14.88], [-0.0, -1.99, 14.88], [-3.45, -5.97, 16.02], [-1.72, -2.98, 16.02], [-0.0, -3.98, 17.16], [-3.45, -3.98, 17.16], [-0.0, -1.99, 19.26], [-1.72, -4.97, 19.26], [-1.74, -3.01, 21.25], [-3.41, -5.95, 21.32], [-3.46, -3.99, 22.58], [0.01, -3.99, 22.43], [-0.04, -2.0, 23.52], [-1.66, -4.93, 23.65], [-1.52, -2.84, 25.55], [-4.73, -11.06, 44.91], [1.0, -14.62, 45.32], [1.24, -12.94, 43.96], [-2.19, -12.75, 43.91], [-0.46, -12.34, 42.69], [-3.9, -13.55, 42.52], [-0.57, -13.55, 40.71], [-4.01, -12.36, 40.52], [-2.29, -12.82, 39.3], [1.15, -12.87, 39.28], [1.64, -14.62, 38.09], [0.53, -11.04, 37.91], [0.55, -14.52, 36.04], [1.65, -10.95, 35.87], [1.15, -12.68, 34.68], [-2.3, -12.75, 34.66], [-4.02, -13.21, 33.43], [-0.57, -12.0, 33.28], [-3.9, -12.0, 31.46], [-0.44, -13.2, 31.28], [-2.18, -12.78, 30.08], [1.25, -12.63, 30.0], [0.98, -10.95, 28.64], [2.12, -14.51, 29.07], [-1.29, -0.32, 44.91], [-2.45, -3.88, 45.32], [-2.2, -2.2, 43.96], [-5.63, -2.01, 43.91], [-3.9, -1.6, 42.69], [-0.46, -2.81, 42.52], [-4.02, -2.81, 40.71], [-0.56, -1.62, 40.52], [-5.74, -2.07, 39.3], [-2.29, -2.13, 39.28], [-1.81, -3.88, 38.09], [-2.91, -0.3, 37.91], [-2.9, -3.78, 36.04], [-1.8, -0.2, 35.87], [-2.29, -1.94, 34.68], [-5.75, -2.01, 34.66], [-0.57, -2.48, 33.44], [-4.02, -1.27, 33.27], [-0.46, -1.27, 31.48], [-3.93, -2.5, 31.3], [-5.64, -2.06, 30.06], [-2.21, -1.91, 30.06], [-2.46, -0.22, 28.74], [-1.31, -3.77, 29.11], [-1.29, -14.64, 44.91], [-5.9, -0.3, 45.32], [-2.2, -16.52, 43.96], [1.26, -16.33, 43.91], [2.99, -15.92, 42.69], [-0.46, -17.13, 42.52], [2.87, -17.13, 40.71], [-0.56, -15.94, 40.52], [1.15, -16.4, 39.3], [-2.29, -16.45, 39.28], [-5.25, -0.3, 38.09], [-2.91, -14.62, 37.91], [-6.34, -0.2, 36.04], [-1.8, -14.53, 35.87], [-2.29, -16.26, 34.68], [1.14, -16.33, 34.66], [-0.57, -16.8, 33.44], [2.87, -15.58, 33.28], [-0.45, -15.57, 31.47], [3.0, -16.81, 31.31], [1.27, -16.39, 30.1], [-2.2, -16.21, 30.04], [-2.49, -14.51, 28.73], [-4.76, -0.18, 29.09], [-1.29, -7.48, 44.91], [-2.45, -11.04, 45.32], [-2.2, -9.36, 43.96], [1.26, -9.17, 43.91], [-3.9, -8.76, 42.69], [-0.46, -9.97, 42.52], [-4.02, -9.97, 40.71], [-0.56, -8.78, 40.52], [1.15, -9.23, 39.3], [-2.29, -9.29, 39.28], [-1.81, -11.04, 38.09], [-2.91, -7.46, 37.91], [-2.9, -10.94, 36.04], [-1.8, -7.37, 35.87], [-2.29, -9.1, 34.68], [1.14, -9.17, 34.66], [-0.57, -9.63, 33.43], [-4.02, -8.44, 33.26], [-0.45, -8.45, 31.43], [-3.89, -9.63, 31.25], [1.27, -9.22, 30.02], [-2.2, -9.05, 29.97], [-2.47, -7.35, 28.64], [-1.3, -10.92, 29.02], [-4.73, -3.9, 44.91], [1.0, -7.46, 45.32], [-5.65, -5.78, 43.96], [-2.19, -5.59, 43.91], [-0.46, -5.18, 42.69], [-3.9, -6.39, 42.52], [-0.57, -6.39, 40.71], [-4.01, -5.2, 40.52], [-2.29, -5.65, 39.3], [-5.74, -5.71, 39.28], [-5.25, -7.46, 38.09], [0.53, -3.88, 37.91], [0.55, -7.36, 36.04], [-5.24, -3.79, 35.87], [-5.74, -5.52, 34.68], [-2.3, -5.59, 34.66], [-4.02, -6.06, 33.44], [-0.58, -4.86, 33.27], [-3.93, -4.87, 31.45], [-0.46, -6.08, 31.27], [-2.2, -5.66, 30.07], [-5.67, -5.48, 29.99], [-5.93, -3.77, 28.66], [-4.74, -7.33, 29.05]], "relaxed_positions_A": [[-1.85, -15.0, 6.52], [-3.41, -15.89, 8.47], [-0.07, -15.95, 8.36], [0.0, -13.92, 9.46], [-1.74, -16.92, 9.61], [-1.7, -14.9, 10.73], [-0.04, -0.02, 10.68], [0.0, -15.91, 12.78], [-3.45, -15.91, 12.78], [-1.72, -16.91, 14.88], [0.0, -13.92, 14.88], [-3.45, -17.9, 16.02], [-1.72, -14.92, 16.02], [0.0, -15.91, 17.16], [-3.45, -15.91, 17.16], [0.0, -13.92, 19.26], [-1.72, -16.91, 19.26], [-1.75, -14.93, 21.3], [-3.41, -17.89, 21.35], [-3.46, -15.92, 22.55], [0.01, -15.91, 22.39], [-0.04, -13.96, 23.51], [-1.66, -16.87, 23.61], [-1.56, -14.86, 25.44], [-3.57, -12.01, 6.52], [1.76, -12.9, 8.47], [-1.79, -12.97, 8.36], [-1.72, -10.94, 9.46], [-3.46, -13.93, 9.61], [-3.43, -11.92, 10.73], [1.68, -14.94, 10.68], [-1.72, -12.93, 12.78], [1.72, -12.93, 12.78], [-3.45, -13.92, 14.88], [-1.72, -10.94, 14.88], [1.72, -14.92, 16.02], [-3.45, -11.94, 16.02], [-1.72, -12.93, 17.16], [1.72, -12.93, 17.16], [-1.72, -10.94, 19.26], [-3.45, -13.92, 19.26], [-3.47, -11.94, 21.31], [1.76, -14.9, 21.35], [1.71, -12.94, 22.56], [-1.71, -12.92, 22.42], [-1.78, -10.98, 23.56], [-3.38, -13.89, 23.63], [-3.38, -11.93, 25.52], [1.59, -9.03, 6.52], [0.04, -9.92, 8.47], [-3.51, -9.98, 8.36], [-3.44, -7.95, 9.46], [1.71, -10.95, 9.61], [-5.15, -8.94, 10.73], [-0.04, -11.96, 10.68], [-3.45, -9.95, 12.78], [0.0, -9.95, 12.78], [1.72, -10.94, 14.88], [-3.45, -7.96, 14.88], [0.0, -11.94, 16.02], [-5.17, -8.95, 16.02], [-3.45, -9.95, 17.16], [0.0, -9.95, 17.16], [-3.45, -7.96, 19.26], [1.72, -10.94, 19.26], [1.69, -8.97, 21.33], [0.03, -11.91, 21.37], [-0.01, -9.96, 22.59], [-3.44, -9.94, 22.44], [-3.49, -7.99, 23.55], [1.79, -10.91, 23.67], [-5.03, -8.89, 25.51], [-0.13, -6.04, 6.52], [-1.68, -6.94, 8.47], [-5.24, -7.0, 8.36], [-5.16, -4.97, 9.46], [-0.02, -7.96, 9.61], [0.02, -5.95, 10.73], [-1.76, -8.97, 10.68], [-5.17, -6.96, 12.78], [-1.72, -6.96, 12.78], [0.0, -7.96, 14.88], [-5.17, -4.97, 14.88], [-1.72, -8.95, 16.02], [0.0, -5.97, 16.02], [-5.17, -6.96, 17.16], [-1.72, -6.96, 17.16], [-5.17, -4.97, 19.26], [0.0, -7.96, 19.26], [-0.03, -5.99, 21.32], [-1.69, -8.93, 21.39], [-1.74, -6.97, 22.58], [-5.16, -6.96, 22.44], [-5.22, -5.0, 23.55], [0.07, -7.92, 23.66], [0.08, -5.91, 25.52], [-3.57, -0.08, 6.52], [-5.13, -0.97, 8.47], [-1.79, -1.03, 8.36], [1.73, -16.9, 9.46], [-3.46, -2.0, 9.61], [0.02, -17.89, 10.73], [-5.21, -3.0, 10.68], [-1.72, -0.99, 12.78], [-5.17, -0.99, 12.78], [-3.45, -1.99, 14.88], [1.72, -16.91, 14.88], [-5.17, -2.98, 16.02], [0.0, -17.9, 16.02], [-1.72, -0.99, 17.16], [-5.17, -0.99, 17.16], [1.72, -16.91, 19.26], [-3.45, -1.99, 19.26], [-3.47, -0.02, 21.3], [-5.13, -2.97, 21.37], [-5.18, -1.01, 22.54], [-1.71, -0.99, 22.41], [1.67, -16.94, 23.51], [-3.38, -1.95, 23.63], [0.09, -17.84, 25.42], [-1.85, -3.06, 6.52], [-3.41, -3.95, 8.47], [-0.07, -4.01, 8.36], [0.0, -1.98, 9.46], [-1.74, -4.98, 9.61], [-1.7, -2.97, 10.73], [-3.48, -5.99, 10.68], [0.0, -3.98, 12.78], [-3.45, -3.98, 12.78], [-1.72, -4.97, 14.88], [0.0, -1.99, 14.88], [-3.45, -5.97, 16.02], [-1.72, -2.98, 16.02], [0.0, -3.98, 17.16], [-3.45, -3.98, 17.16], [0.0, -1.99, 19.26], [-1.72, -4.97, 19.26], [-1.75, -3.01, 21.31], [-3.41, -5.95, 21.38], [-3.46, -3.99, 22.58], [0.01, -3.98, 22.43], [-0.05, -2.01, 23.53], [-1.66, -4.93, 23.66], [-1.57, -2.86, 25.5], [-4.76, -11.07, 44.93], [0.97, -14.63, 45.34], [1.22, -12.95, 43.98], [-2.21, -12.76, 43.93], [-0.48, -12.35, 42.71], [-3.93, -13.56, 42.54], [-0.6, -13.56, 40.73], [-4.03, -12.36, 40.54], [-2.32, -12.82, 39.32], [1.13, -12.88, 39.29], [1.61, -14.63, 38.11], [0.51, -11.05, 37.93], [0.52, -14.52, 36.06], [1.63, -10.95, 35.89], [1.13, -12.69, 34.7], [-2.33, -12.76, 34.67], [-4.04, -13.21, 33.44], [-0.6, -12.01, 33.27], [-3.89, -11.99, 31.46], [-0.45, -13.19, 31.27], [-2.18, -12.79, 30.05], [1.26, -12.63, 30.0], [1.0, -10.96, 28.62], [2.13, -14.51, 29.05], [-1.31, -0.33, 44.93], [-2.47, -3.88, 45.34], [-2.23, -2.2, 43.98], [-5.66, -2.02, 43.93], [-3.93, -1.61, 42.71], [-0.48, -2.81, 42.54], [-4.04, -2.82, 40.73], [-0.59, -1.62, 40.54], [-5.76, -2.08, 39.32], [-2.32, -2.13, 39.29], [-1.83, -3.89, 38.11], [-2.93, -0.31, 37.93], [-2.92, -3.78, 36.06], [-1.82, -0.21, 35.89], [-2.32, -1.95, 34.7], [-5.77, -2.02, 34.67], [-0.59, -2.48, 33.45], [-4.05, -1.27, 33.27], [-0.44, -1.26, 31.47], [-3.92, -2.48, 31.28], [-5.64, -2.07, 30.04], [-2.2, -1.91, 30.05], [-2.45, -0.23, 28.7], [-1.3, -3.77, 29.09], [-1.31, -14.65, 44.93], [-5.92, -0.3, 45.34], [-2.23, -16.53, 43.98], [1.23, -16.34, 43.93], [2.96, -15.93, 42.71], [-0.48, -17.14, 42.54], [2.85, -17.14, 40.73], [-0.59, -15.95, 40.54], [1.13, -16.4, 39.32], [-2.32, -16.46, 39.29], [-5.28, -0.3, 38.11], [-2.93, -14.63, 37.93], [-6.37, -0.2, 36.06], [-1.82, -14.53, 35.89], [-2.32, -16.27, 34.7], [1.12, -16.34, 34.67], [-0.59, -16.79, 33.44], [2.84, -15.58, 33.28], [-0.44, -15.57, 31.47], [2.99, -16.79, 31.29], [1.26, -16.39, 30.06], [-2.19, -16.21, 30.04], [-2.47, -14.53, 28.7], [-4.74, -0.18, 29.07], [-1.31, -7.49, 44.93], [-2.47, -11.05, 45.34], [-2.23, -9.37, 43.98], [1.23, -9.18, 43.93], [-3.93, -8.77, 42.71], [-0.48, -9.98, 42.54], [-4.04, -9.98, 40.73], [-0.59, -8.78, 40.54], [1.13, -9.24, 39.32], [-2.32, -9.3, 39.29], [-1.83, -11.05, 38.11], [-2.93, -7.47, 37.93], [-2.92, -10.94, 36.06], [-1.82, -7.37, 35.89], [-2.32, -9.11, 34.7], [1.12, -9.18, 34.67], [-0.59, -9.63, 33.44], [-4.05, -8.43, 33.27], [-0.44, -8.43, 31.44], [-3.9, -9.62, 31.25], [1.26, -9.23, 30.02], [-2.19, -9.05, 29.99], [-2.45, -7.37, 28.62], [-1.28, -10.92, 29.03], [-4.76, -3.91, 44.93], [0.97, -7.46, 45.34], [-5.67, -5.78, 43.98], [-2.21, -5.6, 43.93], [-0.48, -5.19, 42.71], [-3.93, -6.4, 42.54], [-0.6, -6.4, 40.73], [-4.03, -5.2, 40.54], [-2.32, -5.66, 39.32], [-5.76, -5.72, 39.29], [-5.28, -7.47, 38.11], [0.51, -3.89, 37.93], [0.52, -7.36, 36.06], [-5.27, -3.79, 35.89], [-5.76, -5.53, 34.7], [-2.33, -5.6, 34.67], [-4.04, -6.06, 33.44], [-0.6, -4.86, 33.27], [-3.91, -4.86, 31.45], [-0.46, -6.05, 31.26], [-2.2, -5.66, 30.04], [-5.65, -5.47, 30.0], [-5.91, -3.79, 28.64], [-4.73, -7.33, 29.05]], "largest_force_eV_per_A": 0.056}, "notes_on_the_results": {"warnings": ["Alone, the slab of RbHoO₂ has states deep in its gap, as a face that isn't fully reconstructed does. Its bare levels, the dipole and the work may therefore be far from a real surface's, and so may the line-up where the crystals hardly bond.", "The joined cell has next to no gap in r²SCAN, so the offsets depend on how the states there are filled."]}, "run_times": ["structure search with the learned potential PET-MAD and D3 (264 atoms): 569 s on 16 vCPUs (AMD EPYC).", "r²SCAN+rVV10 potentials and edges of a bulk crystal in our DFT code, 2 runs (4 to 24 atoms): 5 to 7 s each on 16 vCPUs (AMD EPYC).", "HSE06 band edges of a bulk crystal in our DFT code (4 atoms): 18 s on 16 vCPUs (AMD EPYC).", "HSE06 band edges of a bulk crystal in our DFT code (24 atoms): 18 s on 60 vCPUs (AMD EPYC).", "r²SCAN+rVV10 relaxation of a slab in our DFT code (264 atoms): 1,459 s on 60 vCPUs (Intel Xeon).", "r²SCAN+rVV10 single point of a slab in our DFT code (264 atoms): 426 s on 60 vCPUs (Intel Xeon).", "r²SCAN+rVV10 relaxation of a slab in our DFT code, 2 runs (120 to 144 atoms): 360 to 414 s each on 16 vCPUs (Intel Xeon).", "r²SCAN+rVV10 single point of a slab in our DFT code, 2 runs (120 to 144 atoms): 80 s each on 16 vCPUs (Intel Xeon)."]}